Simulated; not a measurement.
{"formula": "Ca6Au2Sn7", "space_group": "C2/m", "property": "orbital make-up of the electronic states", "method": {"name": "r²SCAN, with Löwdin's projections of the states", "program": "our DFT code", "known_error": "In our tests on 61 crystals, our DFT code and VASP agreed within 0.05 eV on a centre and 1 point on a share nine times in ten, but another choice of orbitals often changes a share by 10 to 60% of itself, and typically moves a centre by 0.1 eV, or by 0.3 for an early metal's d and 0.7 for a metal's p."}, "notes": ["Our DFT code projects the states on free atoms' orbitals, made orthogonal by Löwdin's method, and our own script averages over energy, so counts and shares are approximate.", "A shell's centre is the mean energy of the middle 80% of its filled states, over all its element's atoms, and its marks are the means around their 10% and 90% points. Its count includes its share of the bonds, so a formally empty shell has one too.", "Energies are from the Fermi level, and states are counted down to −12 eV, or −17 for Sn 5s and Sn 5p. A shell may have gaps between its marks, so its centre is a mean and needn't be a level. Weight in a distant band can pull a mark far out, and the centre too.", "Densities of states are of both spins, and are converged to about 5%, except beside narrow peaks and in dips. Those at the Fermi level are averaged over about 0.1 eV, so beside a steep edge they take in its tail.", "The rest of the states lies in shells that aren't named, such as most elements' outer s, or in no orbital, as between the atoms. Most metals' empty p shells aren't projected on, so their neighbours' counts and shares take in part of that weight.", "The empty d shell of Ca is projected on for the shares, and not for the counts.", "The d shell of Ca is wide enough to take in part of the neighbours' states, so its weight at the Fermi level can be too high.", "These states are calculated without spin–orbit coupling, which would split Au 5d and Sn 5p."], "values": {"filled_shells": {"Au 5d": {"electrons_per_atom": 9.7, "centre_eV": -5.06, "lower_mark_eV": -6.0, "upper_mark_eV": -3.8}, "Sn 5s": {"electrons_per_atom": 1.6, "centre_eV": -7.26, "lower_mark_eV": -9.3, "upper_mark_eV": -3.0}, "Sn 5p": {"electrons_per_atom": 3.4, "centre_eV": -2.27, "lower_mark_eV": -5.9, "upper_mark_eV": -0.6}}, "states_at_the_fermi_level_per_eV_per_atom": 0.27, "mean_states_per_eV_per_atom_in_ranges_from_the_fermi_level": {"−1.5 to 0 eV": 0.5, "−0.3 to 0 eV": 0.31, "0 to 0.3 eV": 0.26, "0 to 1.5 eV": 0.41}, "shares_at_the_fermi_level_percent": {"Sn 5p": 53, "Ca 3d": 30, "Sn 5s": 6, "Au 5d": 4, "the rest": 7}, "states_at_the_fermi_level_per_eV_per_atom_of_its_element": {"Ca 3d": 0.2, "Au 5d": 0.087, "Sn 5s": 0.036, "Sn 5p": 0.31}}, "structure": {"cell": {"a": 14.525, "b": 4.599, "c": 12.551, "beta": 94.37}, "sites": [["Ca", "4i", 0.1968, 0, 0.7926], ["Ca", "4i", 0.3663, 0, 0.4952], ["Ca", "4i", 0.4587, 0, 0.7966], ["Au", "4i", 0.1759, 0, 0.1174], ["Sn", "2a", 0, 0, 0], ["Sn", "4i", 0.01, 0, 0.6176], ["Sn", "4i", 0.1823, 0, 0.3353], ["Sn", "4i", 0.3484, 0, 0.0235]], "relaxed_in": "r²SCAN", "starting_structure": "a guess, made by putting other elements into another crystal's structure, and relaxing or resizing it with learned potentials"}, "ground_state": {"method": "r²SCAN", "program": "our DFT code", "energy_above_hull_meV_per_atom": 35, "magnetic_order": "none"}, "notes_on_the_results": {"notes": ["Within 1.5 eV of the Fermi level the density of states, per eV and atom and averaged over about 0.1 eV, is highest (0.69) at −1.20 eV. It stays above half of that from −2.98 to −0.28 eV, which reaches beyond those 1.5 eV. Within 1.5 eV of the Fermi level it is lowest (0.25) at +0.15 eV."]}, "run_times": {"this_property": ["Our DFT code, r²SCAN single point with density of states, 2 runs (15 atoms, 192 k-points, 1,350-point k-mesh for the density of states): 89 to 97 s each on 16 vCPUs (AMD EPYC).", "Of these, the runs added for the analysis of the shells (methods run: r²SCAN) used 24 vCPU-minutes.", "Of these, the runs added for the analysis of the Fermi level (methods run: r²SCAN) used 26 vCPU-minutes.", "A calculation may also rest on runs that weren't added for it."]}}